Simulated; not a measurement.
{"material": "F-43m InP(110) on I4/mmm Bi₂O₂Se(103)", "family": "junctions of semiconductors and insulators", "design": {"substrate": "Bi2O2Se", "film": "InP", "fit": 1}, "method": "One abrupt interface between two stoichiometric slabs in vacuum, at 0 K, with the film strained to the substrate. Indices are on the axes of each space group's standard setting. Each crystal was relaxed beforehand in r²SCAN+rVV10 in VASP. The learned potential PET-MAD ranked its faces and endings, and with D3 chose the arrangement, and but for magnetic metals and some other magnets set the film's thinning and inner displacements and each slab's far face, which DFT holds as they are. r²SCAN+rVV10 in our DFT code (PAW, 480 eV, dipole correction) relaxed up to 6 Å on each side of the interface, and the same atoms of each slab alone, for up to three pairs of endings. The values are those of the pair with the highest work of separation less the cost of its two cuts, which is the potential's less what the bare slabs gain in DFT. Band edges are those of the unstrained bulk crystals in HSE06, plus any spin–orbit shift, lined up by the atoms' potentials in each slab's middle, and followed to the interface along any field there. The spin–orbit shifts of Bi₂O₂Se are HSE06's own, on that build. They're how far the whole zone's edges move, against the mean potential, when the coupling is turned on. The spin–orbit shifts of InP are from r²SCAN in VASP.", "check_against_measurements": {"summary": "The valence offsets were compared with published measurements on 103 pairs, whatever face was measured, and the conduction offsets on 40, many of them derived from measured gaps. They were 0.91 and 0.93 eV off (root mean square). Half of the valence offsets were within 0.38 eV, but 19 missed by over 1 eV, and the worst by 3.9 eV. Sorted afterwards, those with a face that is said to be made neutral by a partly filled plane, or with a warning of a field, did no better than predicting no change, and those with a gap of over 6 eV were about 1.2 eV off. The work and the dipole are unchecked. About a fifth of the library was added after this comparison: most of its magnets, ordered alloys and semimetals, every crystal of over 24 atoms, and those with Pr, Nd or a noble gas.", "properties": {"valence offset": {"bar": "missed, with a mean error in a change of 0.92 eV, against a bar of 0.35 and 1.76 for predicting no change", "least_change_taken_as_resolved": "0.95 eV"}, "conduction offset": {"bar": "missed, with a mean error in a change of 0.70 eV, against a bar of 0.35 and 1.42 for predicting no change", "least_change_taken_as_resolved": "0.95 eV"}}}, "known_limit": "Our DFT code often warns that a k-mesh, which is shifted off Γ, lacks the crystal's symmetry. For 107 bulk crystals with that warning, the HSE06 gaps were within 0.1 eV of VASP's. Its effect on the slabs is untested.", "warnings": ["Nothing tests how far the two crystals would react in time, or whether this interface could be grown. Other faces, endings or oxygen contents can give very different values."], "caution": "Some of these results are doubtful; see the notes after them.", "substrate": {"formula": "Bi2O2Se", "space_group": "I4/mmm", "lattice_lengths_A": [3.884, 3.884, 12.224], "face": "(103)", "cells_in_the_ending": 1, "outer_planes_before_relaxing": "O, BiSe at 0.6 Å, Bi at 0.9 Å, O at 1.4 Å", "on_the_relaxed_bare_face": "each element's outermost atom lies at a depth of 0.0 Å for O, 0.6 Å for Bi and 0.8 Å for Se", "hse06_gap_eV": 0.86, "r2scan_rvv10_gap_without_spin_orbit_coupling_eV": 0.85, "spin_orbit_coupling_included": true, "bare_ionisation_energy_eV": 5.47, "bare_electron_affinity_eV": 4.61}, "film": {"formula": "InP", "space_group": "F-43m", "lattice_lengths_A": [5.886, 5.886, 5.886], "face": "(110)", "cells_in_the_ending": 1, "outer_planes_before_relaxing": "InP, InP at 2.1 Å", "on_the_relaxed_bare_face": "each element's outermost atom lies at a depth of 0.0 Å for P and 0.7 Å for In", "note": "The lattice lengths are the unstrained crystal's, and the bare levels the strained film's.", "hse06_gap_eV": 1.38, "r2scan_rvv10_gap_without_spin_orbit_coupling_eV": 1.06, "spin_orbit_coupling_included": true, "bare_ionisation_energy_eV": 5.61, "bare_electron_affinity_eV": 4.23}, "fit": "4 cells of InP(110) on 3 of Bi₂O₂Se(103), with [1-11] along [3-3-1], in 98.4 Å² and 208 atoms; the film is strained by +1.4% and −1.0% in the plane and +0.1% along its normal", "values": {"valence_offset_eV": 0.18, "conduction_offset_eV": 0.7, "work_of_separation_J_per_m2": 0.88, "shortest_distance_across_A": 2.16, "interface_dipole_eV": 0.32, "alignment": "staggered (type II), with the lower conduction edge in Bi₂O₂Se and the higher valence edge in InP"}, "standard_errors": {}, "definitions": {"valence_offset_eV": "The film's valence edge less the substrate's.", "conduction_offset_eV": "The film's conduction edge less the substrate's.", "work_of_separation_J_per_m2": "The energy to part the interface into two relaxed slabs, with the film still strained.", "shortest_distance_across_A": "The shortest distance between an atom of the substrate and one of the film.", "interface_dipole_eV": "How far joining raises the film's levels against the substrate's, from where a common vacuum level puts them."}, "search": ["the learned potential PET-MAD, with D3's dispersion, relaxed 32 placings, and has a work of separation of 0.89 J/m² for this one", "Bi₂O₂Se ends, before relaxing and in one cell of its face, in O, BiSe at 0.6 Å, Bi at 0.9 Å, O at 1.4 Å", "InP ends, before relaxing and in one cell of its face, in InP, InP at 2.1 Å"], "other_endings": [], "bonding": "shortest distance across 2.16 Å (In–O, the film's atom first); contacts within 1.17 times their covalent radii and 0.7 Å of both atoms' shortest: In–O 2.0 per nm² at 2.16–2.17 Å, In–Se 2.0 per nm² at 2.69–2.70 Å, P–Bi 4.1 per nm² at 2.70–2.94 Å", "structure": {"cell_A": [[-5.827, -8.444, 0.0], [5.827, -8.444, 0.0], [0.0, 0.0, 57.6]], "symbols": "O Bi Se Bi O O Bi Se Bi O O Bi Se Bi O O Bi Se Bi O O Bi Se Bi O O Bi Se Bi O O Bi Se Bi O O Bi Se Bi O O Bi Se Bi O O Bi Se Bi O O Bi Se Bi O O Bi Se Bi O O Bi Se Bi O O Bi Se Bi O O Bi Se Bi O O Bi Se Bi O O Bi Se Bi O O Bi Se Bi O O Bi Se Bi O O Bi Se Bi O O Bi Se Bi O O Bi Se Bi O O Bi Se Bi O O Bi Se Bi O In P In P In P In P In P In P In P In P In P In P In P In P In P In P In P In P In P In P In P In P In P In P In P In P In P In P In P In P In P In P In P In P In P In P In P In P In P In P In P In P In P In P In P In P", "substrate_atoms": 120, "positions_from_the_learned_potential_A": [[-0.03, -1.76, 6.71], [-0.02, -4.0, 7.24], [-1.95, -6.45, 7.51], [3.8, -9.37, 7.55], [-1.96, -3.07, 8.05], [-0.01, -4.31, 9.44], [-0.0, -6.6, 9.84], [0.03, -0.81, 10.07], [-1.95, -3.46, 10.39], [-1.95, -5.65, 10.86], [-0.0, -7.04, 12.22], [3.88, -9.29, 12.76], [-0.0, -3.49, 12.92], [-1.94, -6.13, 13.09], [-1.94, -8.38, 13.63], [3.88, -9.72, 15.03], [-1.94, -3.53, 15.57], [-0.0, -6.17, 15.74], [-0.0, -0.36, 15.9], [-0.0, -2.62, 16.44], [-1.94, -3.96, 17.84], [-1.94, -6.21, 18.38], [3.88, -8.85, 18.55], [-0.0, -3.04, 18.72], [-0.0, -5.3, 19.25], [-1.94, -6.64, 20.66], [-0.0, -0.44, 21.19], [-1.94, -3.08, 21.36], [-0.0, -5.72, 21.53], [-0.0, -7.98, 22.06], [-0.03, -0.83, 23.49], [-0.01, -3.04, 23.9], [-1.95, -5.8, 24.13], [-0.02, -8.41, 24.32], [3.87, -10.64, 24.84], [0.08, -3.5, 26.1], [0.17, -5.64, 26.58], [-1.92, -8.47, 26.83], [3.83, -11.15, 27.15], [-1.67, -4.87, 27.59], [-1.97, -10.2, 6.71], [-1.97, -12.44, 7.24], [1.93, -6.45, 7.51], [-3.96, -9.37, 7.55], [1.92, -3.07, 8.05], [-1.95, -12.75, 9.44], [3.88, -6.6, 9.84], [-1.92, -9.25, 10.07], [1.93, -3.46, 10.39], [1.93, -5.65, 10.86], [3.88, -7.04, 12.22], [-3.88, -9.29, 12.76], [-1.94, -11.93, 12.92], [1.94, -6.13, 13.09], [1.94, -8.38, 13.63], [-3.88, -9.72, 15.03], [1.94, -3.53, 15.57], [3.88, -6.17, 15.74], [-1.94, -8.81, 15.9], [-1.94, -11.06, 16.44], [1.94, -3.96, 17.84], [1.94, -6.21, 18.38], [-3.88, -8.85, 18.55], [-1.94, -11.49, 18.72], [-1.94, -13.74, 19.25], [1.94, -6.64, 20.66], [-1.94, -8.89, 21.19], [1.94, -3.08, 21.36], [3.88, -5.72, 21.53], [3.88, -7.98, 22.06], [-1.91, -9.31, 23.44], [-1.9, -11.68, 24.04], [1.95, -5.79, 24.15], [3.86, -8.32, 24.28], [-3.84, -10.63, 24.76], [-1.93, -11.99, 26.32], [4.14, -6.13, 27.63], [1.82, -8.45, 27.08], [-3.79, -11.05, 27.0], [1.62, -4.68, 27.91], [1.91, -10.2, 6.71], [1.92, -12.44, 7.24], [-0.01, -14.9, 7.51], [-0.08, -9.37, 7.55], [-0.02, -11.51, 8.05], [1.93, -12.75, 9.44], [-3.89, -6.6, 9.84], [1.97, -9.25, 10.07], [-0.01, -11.91, 10.39], [-0.01, -14.09, 10.86], [-3.88, -7.04, 12.22], [-0.0, -9.29, 12.76], [1.94, -11.93, 12.92], [-0.0, -14.57, 13.09], [-0.0, -16.82, 13.63], [-0.0, -9.72, 15.03], [-0.0, -11.97, 15.57], [-3.88, -6.17, 15.74], [1.94, -8.81, 15.9], [1.94, -11.06, 16.44], [-0.0, -12.4, 17.84], [-0.0, -14.65, 18.38], [-0.0, -8.85, 18.55], [1.94, -11.49, 18.72], [1.94, -13.74, 19.25], [-0.0, -15.08, 20.66], [1.94, -8.89, 21.19], [-0.0, -11.53, 21.36], [-3.88, -5.72, 21.53], [-3.88, -7.98, 22.06], [1.94, -9.32, 23.47], [1.97, -11.6, 24.09], [-0.03, -14.28, 24.18], [-3.78, -8.35, 24.3], [-0.01, -10.68, 24.92], [1.92, -11.96, 26.37], [-3.37, -6.19, 27.25], [5.8, -8.41, 27.66], [-0.01, -11.17, 27.15], [-0.07, -13.16, 28.3], [1.72, -12.94, 50.24], [-2.89, -10.83, 50.89], [-1.6, -10.83, 48.67], [-0.16, -12.94, 48.57], [1.32, -12.95, 46.48], [-3.05, -10.84, 46.53], [-1.61, -10.85, 44.43], [-0.17, -12.96, 44.43], [1.3, -12.96, 42.34], [-3.08, -10.85, 42.34], [-1.61, -10.85, 40.26], [-0.17, -12.96, 40.26], [1.3, -12.96, 38.18], [-3.08, -10.85, 38.17], [-1.61, -10.85, 36.09], [-0.17, -12.96, 36.09], [1.36, -12.96, 34.07], [-3.07, -10.82, 34.02], [-1.61, -10.72, 31.94], [-0.29, -12.89, 32.15], [1.09, -12.99, 30.11], [-2.95, -10.73, 29.81], [1.72, -8.72, 50.24], [-2.89, -6.61, 50.89], [-1.6, -6.61, 48.67], [-0.16, -8.72, 48.57], [1.32, -8.73, 46.48], [-3.05, -6.62, 46.53], [-1.61, -6.62, 44.43], [-0.17, -8.73, 44.43], [1.3, -8.74, 42.34], [-3.08, -6.62, 42.34], [-1.61, -6.62, 40.26], [-0.17, -8.73, 40.26], [1.3, -8.74, 38.18], [-3.08, -6.62, 38.17], [-1.61, -6.62, 36.09], [-0.17, -8.73, 36.09], [1.26, -8.74, 33.96], [-3.03, -6.63, 33.95], [-1.57, -6.61, 31.81], [-0.07, -8.68, 31.75], [1.64, -8.71, 29.75], [-3.28, -6.6, 29.92], [1.72, -4.5, 50.24], [2.93, -10.83, 50.89], [-1.6, -2.39, 48.67], [-0.16, -4.5, 48.57], [1.32, -4.5, 46.48], [2.78, -10.84, 46.53], [-1.61, -2.4, 44.43], [-0.17, -4.51, 44.43], [1.3, -4.51, 42.34], [2.75, -10.85, 42.34], [-1.61, -2.4, 40.26], [-0.17, -4.51, 40.26], [1.3, -4.51, 38.18], [2.75, -10.85, 38.17], [-1.61, -2.4, 36.09], [-0.17, -4.51, 36.09], [1.28, -4.48, 33.99], [2.74, -10.84, 34.02], [-1.69, -2.47, 31.89], [-0.15, -4.51, 31.85], [1.64, -4.46, 30.05], [2.67, -11.01, 29.82], [-4.11, -8.72, 50.24], [2.93, -6.61, 50.89], [4.23, -6.61, 48.67], [-0.16, -0.28, 48.57], [-4.5, -8.73, 46.48], [2.78, -6.62, 46.53], [4.22, -6.62, 44.43], [-0.17, -0.29, 44.43], [-4.52, -8.74, 42.34], [2.75, -6.62, 42.34], [4.22, -6.62, 40.26], [-0.17, -0.29, 40.26], [-4.52, -8.74, 38.18], [2.75, -6.62, 38.17], [4.22, -6.62, 36.09], [-0.17, -0.29, 36.09], [-4.51, -8.73, 34.03], [2.69, -6.62, 34.07], [4.31, -6.65, 32.15], [-0.22, -0.37, 32.02], [-4.56, -8.77, 29.99], [3.01, -6.58, 30.02]], "relaxed_positions_A": [[-0.03, -1.76, 6.71], [-0.02, -4.0, 7.24], [-1.95, -6.45, 7.51], [3.8, -9.37, 7.55], [-1.96, -3.07, 8.05], [-0.01, -4.31, 9.44], [-0.0, -6.6, 9.84], [0.03, -0.81, 10.07], [-1.95, -3.46, 10.39], [-1.95, -5.65, 10.86], [0.0, -7.04, 12.22], [3.88, -9.29, 12.76], [0.0, -3.49, 12.92], [-1.94, -6.13, 13.09], [-1.94, -8.38, 13.63], [3.88, -9.72, 15.03], [-1.94, -3.53, 15.57], [0.0, -6.17, 15.74], [0.0, -0.36, 15.9], [0.0, -2.62, 16.44], [-1.94, -3.96, 17.84], [-1.94, -6.21, 18.38], [3.88, -8.85, 18.55], [0.0, -3.04, 18.72], [0.0, -5.3, 19.25], [-1.94, -6.64, 20.66], [0.0, -0.44, 21.19], [-1.94, -3.08, 21.36], [0.0, -5.72, 21.53], [0.0, -7.98, 22.06], [-0.03, -0.83, 23.48], [-0.01, -3.03, 23.9], [-1.96, -5.81, 24.16], [-0.02, -8.41, 24.32], [3.87, -10.66, 24.83], [0.09, -3.51, 26.09], [0.18, -5.63, 26.59], [-1.92, -8.47, 26.84], [3.82, -11.12, 27.16], [-1.67, -4.86, 27.6], [-1.97, -10.2, 6.71], [-1.97, -12.44, 7.24], [1.93, -6.45, 7.51], [-3.96, -9.37, 7.55], [1.92, -3.07, 8.05], [-1.95, -12.75, 9.44], [3.88, -6.6, 9.84], [-1.92, -9.25, 10.07], [1.93, -3.46, 10.39], [1.93, -5.65, 10.86], [3.88, -7.04, 12.22], [-3.88, -9.29, 12.76], [-1.94, -11.93, 12.92], [1.94, -6.13, 13.09], [1.94, -8.38, 13.63], [-3.88, -9.72, 15.03], [1.94, -3.53, 15.57], [3.88, -6.17, 15.74], [-1.94, -8.81, 15.9], [-1.94, -11.06, 16.44], [1.94, -3.96, 17.84], [1.94, -6.21, 18.38], [-3.88, -8.85, 18.55], [-1.94, -11.49, 18.72], [-1.94, -13.74, 19.25], [1.94, -6.64, 20.66], [-1.94, -8.89, 21.19], [1.94, -3.08, 21.36], [3.88, -5.72, 21.53], [3.88, -7.98, 22.06], [-1.91, -9.31, 23.44], [-1.91, -11.66, 24.05], [1.96, -5.8, 24.15], [3.87, -8.31, 24.28], [-3.84, -10.63, 24.75], [-1.94, -11.98, 26.33], [4.16, -6.11, 27.61], [1.84, -8.49, 27.09], [-3.8, -11.04, 27.01], [1.62, -4.68, 27.92], [1.91, -10.2, 6.71], [1.92, -12.44, 7.24], [-0.01, -14.9, 7.51], [-0.08, -9.37, 7.55], [-0.02, -11.51, 8.05], [1.93, -12.75, 9.44], [-3.89, -6.6, 9.84], [1.97, -9.25, 10.07], [-0.01, -11.91, 10.39], [-0.01, -14.09, 10.86], [-3.88, -7.04, 12.22], [0.0, -9.29, 12.76], [1.94, -11.93, 12.92], [0.0, -14.57, 13.09], [0.0, -16.82, 13.63], [0.0, -9.72, 15.03], [0.0, -11.97, 15.57], [-3.88, -6.17, 15.74], [1.94, -8.81, 15.9], [1.94, -11.06, 16.44], [0.0, -12.4, 17.84], [0.0, -14.65, 18.38], [0.0, -8.85, 18.55], [1.94, -11.49, 18.72], [1.94, -13.74, 19.25], [0.0, -15.08, 20.66], [1.94, -8.89, 21.19], [0.0, -11.53, 21.36], [-3.88, -5.72, 21.53], [-3.88, -7.98, 22.06], [1.94, -9.33, 23.47], [1.98, -11.57, 24.09], [-0.05, -14.3, 24.2], [-3.79, -8.34, 24.29], [-0.01, -10.68, 24.94], [1.92, -11.96, 26.39], [-3.36, -6.16, 27.22], [5.81, -8.42, 27.63], [-0.01, -11.15, 27.15], [-0.09, -13.17, 28.29], [1.72, -12.93, 50.26], [-2.9, -10.82, 50.91], [-1.6, -10.82, 48.69], [-0.16, -12.93, 48.59], [1.32, -12.94, 46.49], [-3.05, -10.83, 46.55], [-1.61, -10.83, 44.45], [-0.17, -12.94, 44.44], [1.3, -12.94, 42.36], [-3.08, -10.83, 42.36], [-1.61, -10.83, 40.28], [-0.17, -12.94, 40.28], [1.3, -12.94, 38.19], [-3.08, -10.83, 38.19], [-1.61, -10.83, 36.11], [-0.17, -12.94, 36.11], [1.36, -12.95, 34.08], [-3.08, -10.82, 34.04], [-1.62, -10.71, 31.96], [-0.3, -12.88, 32.17], [1.08, -13.0, 30.12], [-2.91, -10.73, 29.8], [1.72, -8.71, 50.26], [-2.9, -6.6, 50.91], [-1.6, -6.6, 48.69], [-0.16, -8.71, 48.59], [1.32, -8.71, 46.49], [-3.05, -6.6, 46.55], [-1.61, -6.61, 44.45], [-0.17, -8.72, 44.44], [1.3, -8.72, 42.36], [-3.08, -6.61, 42.36], [-1.61, -6.61, 40.28], [-0.17, -8.72, 40.28], [1.3, -8.72, 38.19], [-3.08, -6.61, 38.19], [-1.61, -6.61, 36.11], [-0.17, -8.72, 36.11], [1.26, -8.73, 33.97], [-3.04, -6.63, 33.96], [-1.57, -6.6, 31.82], [-0.08, -8.67, 31.76], [1.64, -8.71, 29.77], [-3.27, -6.59, 29.9], [1.72, -4.48, 50.26], [2.93, -10.82, 50.91], [-1.6, -2.37, 48.69], [-0.16, -4.49, 48.59], [1.32, -4.49, 46.49], [2.78, -10.83, 46.55], [-1.61, -2.39, 44.45], [-0.17, -4.5, 44.44], [1.3, -4.5, 42.36], [2.74, -10.83, 42.36], [-1.61, -2.39, 40.28], [-0.17, -4.5, 40.28], [1.3, -4.5, 38.19], [2.74, -10.83, 38.19], [-1.61, -2.39, 36.11], [-0.17, -4.5, 36.11], [1.28, -4.48, 34.0], [2.74, -10.83, 34.03], [-1.7, -2.46, 31.89], [-0.15, -4.5, 31.86], [1.67, -4.45, 30.07], [2.65, -11.02, 29.82], [-4.11, -8.71, 50.26], [2.93, -6.6, 50.91], [4.23, -6.6, 48.69], [-0.16, -0.26, 48.59], [-4.51, -8.71, 46.49], [2.78, -6.6, 46.55], [4.21, -6.61, 44.45], [-0.17, -0.28, 44.44], [-4.53, -8.72, 42.36], [2.74, -6.61, 42.36], [4.21, -6.61, 40.28], [-0.17, -0.28, 40.28], [-4.53, -8.72, 38.19], [2.74, -6.61, 38.19], [4.21, -6.61, 36.11], [-0.17, -0.28, 36.11], [-4.51, -8.73, 34.05], [2.69, -6.62, 34.09], [4.31, -6.66, 32.16], [-0.21, -0.38, 32.01], [-4.55, -8.76, 29.97], [3.02, -6.59, 30.02]], "largest_force_eV_per_A": 0.03}, "notes_on_the_results": {"warnings": ["The comparison with measurements had no search of the whole zone, and took every spin–orbit shift from r²SCAN, so it doesn't test how the edges of Bi₂O₂Se are found here."]}, "run_times": ["structure search with the learned potential PET-MAD and D3 (208 atoms): 696 s on 16 vCPUs (AMD EPYC).", "r²SCAN+rVV10 potentials and edges of a bulk crystal in our DFT code, 2 runs (2 to 5 atoms): 5 to 13 s each on 16 vCPUs (AMD EPYC, Intel Xeon).", "HSE06 band edges of a bulk crystal in our DFT code, 2 runs (2 to 5 atoms): 6 to 19 s each on 16 vCPUs (AMD EPYC, Intel Xeon).", "r²SCAN+rVV10 relaxation of a slab in our DFT code, 3 runs (88 to 208 atoms): 81 to 441 s each on 16 vCPUs (Intel Xeon).", "r²SCAN+rVV10 single point of a slab in our DFT code, 3 runs (88 to 208 atoms): 41 to 411 s each on 16 vCPUs (Intel Xeon).", "HSE06 band edges of Bi₂O₂Se, at listed points and over the zone, in our DFT code (5 atoms): 14 s on 16 vCPUs (AMD EPYC).", "HSE06 band edges of Bi₂O₂Se over the zone, without and with spin–orbit coupling, each started from r²SCAN, in our DFT code (5 atoms): 34 s on 16 vCPUs (Intel Xeon).", "HSE06 band edges of InP, at listed points and over the zone, in our DFT code (2 atoms): 7 s on 16 vCPUs (AMD EPYC)."]}